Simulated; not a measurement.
{"material": "Fm-3m LaN(100) on I-42m Cu₂CdSiTe₄(001)", "family": "junctions of semiconductors and insulators", "design": {"substrate": "Cu2CdSiTe4", "film": "LaN", "fit": 1}, "method": "One abrupt interface between two stoichiometric slabs in vacuum, at 0 K, with the film strained to the substrate. Indices are on the axes of each space group's standard setting. Each crystal was relaxed beforehand in r²SCAN+rVV10 in VASP. The learned potential PET-MAD ranked its faces and endings, and with D3 chose the arrangement, and but for magnetic metals and some other magnets set the film's thinning and inner displacements and each slab's far face, which DFT holds as they are. r²SCAN+rVV10 in our DFT code (PAW, 480 eV, dipole correction) relaxed up to 6 Å on each side of the interface, and the same atoms of each slab alone, for up to three pairs of endings. The values are those of the pair with the highest work of separation less the cost of its two cuts, which is the potential's less what the bare slabs gain in DFT. Band edges are those of the unstrained bulk crystals in HSE06, plus any spin–orbit shift from r²SCAN in VASP, lined up by the atoms' potentials in each slab's middle, and followed to the interface along any field there.", "check_against_measurements": {"summary": "The valence offsets were compared with published measurements on 103 pairs, whatever face was measured, and the conduction offsets on 40, many of them derived from measured gaps. They were 0.91 and 0.93 eV off (root mean square). Half of the valence offsets were within 0.38 eV, but 19 missed by over 1 eV, and the worst by 3.9 eV. Sorted afterwards, those with a face that is said to be made neutral by a partly filled plane, or with a warning of a field, did no better than predicting no change, and those with a gap of over 6 eV were about 1.2 eV off. The work and the dipole are unchecked. About a fifth of the library was added after this comparison: most of its magnets, ordered alloys and semimetals, every crystal of over 24 atoms, and those with Pr, Nd or a noble gas.", "properties": {"valence offset": {"bar": "missed, with a mean error in a change of 0.92 eV, against a bar of 0.35 and 1.76 for predicting no change", "least_change_taken_as_resolved": "0.95 eV"}, "conduction offset": {"bar": "missed, with a mean error in a change of 0.70 eV, against a bar of 0.35 and 1.42 for predicting no change", "least_change_taken_as_resolved": "0.95 eV"}}}, "warnings": ["Nothing tests how far the two crystals would react in time, or whether this interface could be grown. Other faces, endings or oxygen contents can give very different values."], "caution": "Some of these results are doubtful; see the notes after them.", "substrate": {"formula": "Cu2CdSiTe4", "space_group": "I-42m", "lattice_lengths_A": [6.119, 6.119, 11.788], "face": "(001)", "cells_in_the_ending": 1, "outer_planes_before_relaxing": "Cu, Te₂ at 1.4 Å, CdSi at 2.9 Å (the cut goes through a plane of Cu₂, and leaves it partly filled, with Cu)", "on_the_relaxed_bare_face": "each element's outermost atom lies at a depth of 0.0 Å for Te, 0.0 Å for Cu, 1.6 Å for Cd and 1.6 Å for Si", "hse06_gap_eV": 1.14, "r2scan_rvv10_gap_without_spin_orbit_coupling_eV": 0.75, "spin_orbit_coupling_included": true, "bare_ionisation_energy_eV": 5.0, "bare_electron_affinity_eV": 3.86}, "film": {"formula": "LaN", "space_group": "Fm-3m", "lattice_lengths_A": [5.29, 5.29, 5.29], "face": "(100)", "cells_in_the_ending": 1, "outer_planes_before_relaxing": "LaN, LaN at 2.6 Å", "on_the_relaxed_bare_face": "each element's outermost atom lies at a depth of 0.0 Å for La and 0.1 Å for N", "note": "The lattice lengths are the unstrained crystal's, and the bare levels the strained film's.", "hse06_gap_eV": 0.64, "r2scan_rvv10_gap_without_spin_orbit_coupling_eV": 0.13, "spin_orbit_coupling_included": true, "bare_ionisation_energy_eV": 3.61, "bare_electron_affinity_eV": 2.97}, "fit": "5 cells of LaN(100) on 2 of Cu₂CdSiTe₄(001), with [031] along [110], in 74.9 Å² and 154 atoms; the film is strained by +3.5% and +3.5% in the plane and −1.8% along its normal", "values": {"valence_offset_eV": -0.39, "conduction_offset_eV": -0.89, "work_of_separation_J_per_m2": 1.05, "shortest_distance_across_A": 1.83, "interface_dipole_eV": -1.79, "alignment": "staggered (type II), with the lower conduction edge in LaN and the higher valence edge in Cu₂CdSiTe₄"}, "standard_errors": {"valence_offset_eV": 0.2, "conduction_offset_eV": 0.2, "interface_dipole_eV": 0.2}, "definitions": {"valence_offset_eV": "The film's valence edge less the substrate's.", "conduction_offset_eV": "The film's conduction edge less the substrate's.", "work_of_separation_J_per_m2": "The energy to part the interface into two relaxed slabs, with the film still strained.", "shortest_distance_across_A": "The shortest distance between an atom of the substrate and one of the film.", "interface_dipole_eV": "How far joining raises the film's levels against the substrate's, from where a common vacuum level puts them.", "standard_errors": "Rough allowances for tied endings, a field in a slab, charge in r²SCAN's bands or a semimetal's gap on the k-mesh. They aren't statistical, and leave out the method's own error."}, "search": ["the learned potential PET-MAD, with D3's dispersion, relaxed 32 placings, and has a work of separation of 1.17 J/m² for this one", "Cu₂CdSiTe₄ ends, before relaxing and in one cell of its face, in Cu, Te₂ at 1.4 Å, CdSi at 2.9 Å (the cut goes through a plane of Cu₂, and leaves it partly filled, with Cu)", "LaN ends, before relaxing and in one cell of its face, in LaN, LaN at 2.6 Å"], "other_endings": [], "bonding": "shortest distance across 1.83 Å (N–Cu, the film's atom first); contacts within 1.17 times their covalent radii and 0.7 Å of both atoms' shortest: N–Cu 2.7 per nm² at 1.83–1.89 Å, La–Te 8.0 per nm² at 3.32–3.69 Å", "structure": {"cell_A": [[6.119, 6.119, 0.0], [-6.119, 6.119, 0.0], [0.0, 0.0, 57.6]], "symbols": "Cu Te Te Cd Si Te Te Cu Cu Te Te Cd Si Te Te Cu Cu Te Te Cd Si Te Te Cu Cu Te Te Cd Si Te Te Cu Cu Te Te Cd Si Te Te Cu Cu Te Te Cd Si Te Te Cu Cu Te Te Cd Si Te Te Cu Cu Te Te Cd Si Te Te Cu La N La N La N La N La N La N La N La N La N La N La N La N La N La N La N La N La N La N La N La N La N La N La N La N La N La N La N La N La N La N La N La N La N La N La N La N La N La N La N La N La N La N La N La N La N", "substrate_atoms": 64, "positions_from_the_learned_potential_A": [[3.05, 6.15, 6.62], [1.2, 4.6, 6.63], [-1.18, 7.66, 6.63], [3.05, 3.06, 8.17], [6.12, 6.12, 8.26], [4.69, 4.71, 9.83], [-4.7, 7.52, 9.84], [-0.0, 9.18, 11.18], [3.06, 6.12, 11.18], [-1.65, 7.77, 12.54], [1.65, 4.46, 12.54], [6.12, 6.12, 14.13], [3.06, 3.06, 14.13], [1.65, 1.65, 15.72], [4.46, 4.46, 15.72], [3.06, 6.12, 17.08], [-0.0, 9.18, 17.08], [1.4, 4.71, 18.43], [-1.4, 7.52, 18.43], [3.06, 3.06, 20.03], [6.12, 6.12, 20.03], [4.71, 4.71, 21.62], [1.4, 1.4, 21.62], [-0.0, 9.18, 22.97], [3.06, 6.12, 22.97], [-1.62, 7.74, 24.33], [1.68, 4.46, 24.3], [5.84, 5.85, 25.96], [-3.01, 9.19, 25.87], [1.45, 1.68, 27.27], [-1.81, 10.43, 27.76], [-0.23, 2.95, 28.75], [-3.06, 6.15, 6.62], [1.2, 10.72, 6.63], [-1.18, 1.54, 6.63], [3.05, 9.17, 8.17], [-0.0, 6.12, 8.26], [-1.43, 4.71, 9.83], [1.42, 7.52, 9.84], [-0.0, 3.06, 11.18], [-3.06, 6.12, 11.18], [4.46, 7.77, 12.54], [1.65, 10.58, 12.54], [-0.0, 6.12, 14.13], [3.06, 9.18, 14.13], [1.65, 7.77, 15.72], [-1.65, 4.46, 15.72], [-3.06, 6.12, 17.08], [-0.0, 3.06, 17.08], [1.4, 10.83, 18.43], [4.71, 7.52, 18.43], [3.06, 9.18, 20.03], [-0.0, 6.12, 20.03], [-1.4, 4.71, 21.62], [1.4, 7.52, 21.62], [-0.0, 3.06, 22.97], [-3.06, 6.12, 22.97], [4.47, 7.76, 24.35], [1.62, 10.6, 24.34], [0.16, 6.18, 25.92], [3.02, 9.17, 25.91], [1.77, 7.78, 27.58], [-1.65, 4.55, 27.35], [-2.9, 7.55, 28.95], [-5.06, 6.46, 50.98], [2.15, 9.73, 50.89], [-3.85, 3.95, 48.5], [-5.1, 6.37, 48.55], [-5.09, 6.36, 45.97], [-3.87, 3.91, 45.97], [-3.87, 3.91, 43.37], [-5.09, 6.36, 43.37], [-5.09, 6.36, 40.77], [-3.87, 3.91, 40.77], [-3.87, 3.91, 38.17], [-5.09, 6.36, 38.17], [-5.09, 6.36, 35.57], [-3.87, 3.91, 35.57], [2.24, 9.96, 33.07], [-5.11, 6.43, 33.0], [-5.23, 6.21, 30.54], [-3.97, 4.13, 30.7], [-1.39, 5.24, 50.98], [-0.3, 2.38, 50.89], [-0.18, 2.72, 48.5], [-1.43, 5.15, 48.55], [-1.42, 5.14, 45.97], [-0.19, 2.69, 45.97], [-0.19, 2.69, 43.37], [-1.42, 5.14, 43.37], [-1.42, 5.14, 40.77], [-0.19, 2.69, 40.77], [-0.19, 2.69, 38.17], [-1.42, 5.14, 38.17], [-1.42, 5.14, 35.57], [-0.19, 2.69, 35.57], [-0.19, 2.65, 33.03], [-1.44, 5.18, 33.04], [-1.62, 5.06, 30.59], [-0.17, 2.81, 30.63], [-0.16, 8.91, 50.98], [0.93, 6.06, 50.89], [1.04, 6.39, 48.5], [-0.2, 8.82, 48.55], [-0.19, 8.81, 45.97], [1.03, 6.36, 45.97], [1.03, 6.36, 43.37], [-0.19, 8.81, 43.37], [-0.19, 8.81, 40.77], [1.03, 6.36, 40.77], [1.03, 6.36, 38.17], [-0.19, 8.81, 38.17], [-0.19, 8.81, 35.57], [1.03, 6.36, 35.57], [0.97, 6.38, 33.06], [-0.17, 8.8, 32.98], [-0.06, 8.74, 30.43], [1.3, 6.36, 30.67], [3.51, 7.69, 50.98], [4.6, 4.83, 50.89], [4.72, 5.17, 48.5], [3.47, 7.6, 48.55], [3.48, 7.58, 45.97], [4.7, 5.14, 45.97], [4.7, 5.14, 43.37], [3.48, 7.58, 43.37], [3.48, 7.58, 40.77], [4.7, 5.14, 40.77], [4.7, 5.14, 38.17], [3.48, 7.58, 38.17], [3.48, 7.58, 35.57], [4.7, 5.14, 35.57], [4.68, 5.08, 33.05], [3.49, 7.64, 33.02], [3.5, 7.47, 30.5], [4.74, 5.37, 30.67], [2.28, 4.01, 50.98], [-2.74, 7.28, 50.89], [-2.63, 7.62, 48.5], [2.25, 3.92, 48.55], [2.25, 3.91, 45.97], [-2.64, 7.58, 45.97], [-2.64, 7.58, 43.37], [2.25, 3.91, 43.37], [2.25, 3.91, 40.77], [-2.64, 7.58, 40.77], [-2.64, 7.58, 38.17], [2.25, 3.91, 38.17], [2.25, 3.91, 35.57], [-2.64, 7.58, 35.57], [-2.65, 7.59, 33.01], [2.28, 3.93, 32.95], [2.16, 4.13, 30.5], [-2.2, 7.52, 30.63]], "relaxed_positions_A": [[3.05, 6.15, 6.62], [1.2, 4.6, 6.63], [-1.18, 7.66, 6.63], [3.05, 3.06, 8.17], [6.12, 6.12, 8.26], [4.69, 4.71, 9.83], [-4.7, 7.52, 9.84], [0.0, 9.18, 11.18], [3.06, 6.12, 11.18], [-1.65, 7.77, 12.54], [1.65, 4.46, 12.54], [6.12, 6.12, 14.13], [3.06, 3.06, 14.13], [1.65, 1.65, 15.72], [4.46, 4.46, 15.72], [3.06, 6.12, 17.08], [0.0, 9.18, 17.08], [1.4, 4.71, 18.43], [-1.4, 7.52, 18.43], [3.06, 3.06, 20.03], [6.12, 6.12, 20.03], [4.71, 4.71, 21.62], [1.4, 1.4, 21.62], [0.0, 9.18, 22.97], [3.06, 6.12, 22.97], [-1.63, 7.75, 24.32], [1.67, 4.47, 24.29], [5.88, 5.86, 25.96], [-3.02, 9.21, 25.88], [1.49, 1.67, 27.3], [-1.82, 10.45, 27.74], [-0.18, 2.95, 28.78], [-3.06, 6.15, 6.62], [1.2, 10.72, 6.63], [-1.18, 1.54, 6.63], [3.05, 9.17, 8.17], [-0.0, 6.12, 8.26], [-1.43, 4.71, 9.83], [1.42, 7.52, 9.84], [0.0, 3.06, 11.18], [-3.06, 6.12, 11.18], [4.46, 7.77, 12.54], [1.65, 10.58, 12.54], [0.0, 6.12, 14.13], [3.06, 9.18, 14.13], [1.65, 7.77, 15.72], [-1.65, 4.46, 15.72], [-3.06, 6.12, 17.08], [0.0, 3.06, 17.08], [1.4, 10.83, 18.43], [4.71, 7.52, 18.43], [3.06, 9.18, 20.03], [0.0, 6.12, 20.03], [-1.4, 4.71, 21.62], [1.4, 7.52, 21.62], [0.0, 3.06, 22.97], [-3.06, 6.12, 22.97], [4.47, 7.75, 24.34], [1.62, 10.6, 24.33], [0.13, 6.18, 25.93], [3.01, 9.15, 25.91], [1.75, 7.77, 27.58], [-1.67, 4.52, 27.37], [-2.81, 7.58, 28.95], [-5.06, 6.47, 51.11], [2.15, 9.73, 51.02], [-3.85, 3.95, 48.63], [-5.1, 6.38, 48.68], [-5.09, 6.36, 46.09], [-3.86, 3.92, 46.09], [-3.86, 3.92, 43.5], [-5.09, 6.36, 43.5], [-5.09, 6.36, 40.9], [-3.86, 3.92, 40.9], [-3.86, 3.92, 38.3], [-5.09, 6.36, 38.3], [-5.09, 6.36, 35.7], [-3.86, 3.92, 35.7], [2.23, 9.97, 33.14], [-5.07, 6.47, 33.06], [-5.19, 6.24, 30.59], [-3.9, 4.16, 30.8], [-1.39, 5.24, 51.11], [-0.3, 2.39, 51.02], [-0.18, 2.73, 48.63], [-1.42, 5.15, 48.68], [-1.42, 5.14, 46.09], [-0.19, 2.69, 46.09], [-0.19, 2.69, 43.5], [-1.42, 5.14, 43.5], [-1.42, 5.14, 40.9], [-0.19, 2.69, 40.9], [-0.19, 2.69, 38.3], [-1.42, 5.14, 38.3], [-1.42, 5.14, 35.7], [-0.19, 2.69, 35.7], [-0.21, 2.63, 33.09], [-1.42, 5.2, 33.1], [-1.6, 5.08, 30.64], [-0.13, 2.86, 30.67], [-0.16, 8.91, 51.11], [0.93, 6.06, 51.02], [1.05, 6.4, 48.63], [-0.2, 8.82, 48.68], [-0.19, 8.81, 46.09], [1.03, 6.36, 46.09], [1.03, 6.36, 43.5], [-0.19, 8.81, 43.5], [-0.19, 8.81, 40.9], [1.03, 6.36, 40.9], [1.03, 6.36, 38.3], [-0.19, 8.81, 38.3], [-0.19, 8.81, 35.7], [1.03, 6.36, 35.7], [0.97, 6.36, 33.12], [-0.15, 8.81, 33.03], [-0.07, 8.74, 30.51], [1.31, 6.41, 30.77], [3.51, 7.69, 51.11], [4.6, 4.84, 51.02], [4.72, 5.17, 48.63], [3.47, 7.6, 48.68], [3.48, 7.59, 46.09], [4.7, 5.14, 46.09], [4.7, 5.14, 43.5], [3.48, 7.59, 43.5], [3.48, 7.59, 40.9], [4.7, 5.14, 40.9], [4.7, 5.14, 38.3], [3.48, 7.59, 38.3], [3.48, 7.59, 35.7], [4.7, 5.14, 35.7], [4.67, 5.09, 33.11], [3.54, 7.65, 33.08], [3.48, 7.48, 30.55], [4.8, 5.39, 30.76], [2.29, 4.02, 51.11], [-2.74, 7.28, 51.02], [-2.63, 7.62, 48.63], [2.25, 3.93, 48.68], [2.25, 3.92, 46.09], [-2.64, 7.59, 46.09], [-2.64, 7.59, 43.5], [2.25, 3.92, 43.5], [2.25, 3.92, 40.9], [-2.64, 7.59, 40.9], [-2.64, 7.59, 38.3], [2.25, 3.92, 38.3], [2.25, 3.92, 35.7], [-2.64, 7.59, 35.7], [-2.66, 7.58, 33.08], [2.31, 3.96, 33.0], [2.18, 4.08, 30.57], [-2.25, 7.59, 30.69]], "largest_force_eV_per_A": 0.028}, "notes_on_the_results": {"known_limit": "Our DFT code often warns that a k-mesh, which is shifted off Γ, lacks the crystal's symmetry. For 107 bulk crystals with that warning, the HSE06 gaps were within 0.1 eV of VASP's. Its effect on the slabs is untested. ", "warnings": ["Cu₂CdSiTe₄'s bare levels, and so the dipole, are those of its partly filled plane, and may be far from a real surface's. So may the line-up, where the crystals hardly bond.", "In r²SCAN's narrower gaps the two crystals' bands overlap, so charge that passes between them may make the offsets too small.", "The joined cell has rearranged, moving an atom of Cu in Cu₂CdSiTe₄ by 3.2 Å, and another search could end elsewhere.", "Alone, the slab of Cu₂CdSiTe₄ has rearranged, moving an atom of Cu by 2.4 Å. Its bare levels are that slab's, and the work is measured against it."]}, "run_times": ["structure search with the learned potential PET-MAD and D3 (154 atoms): 334 s on 16 vCPUs (AMD EPYC).", "r²SCAN+rVV10 potentials and edges of a bulk crystal in our DFT code, 2 runs (2 to 8 atoms): 3 to 8 s each on 16 vCPUs (AMD EPYC).", "HSE06 band edges of a bulk crystal in our DFT code, 2 runs (2 to 8 atoms): 4 to 15 s each on 16 vCPUs (AMD EPYC).", "r²SCAN+rVV10 relaxation of a slab in our DFT code, 3 runs (64 to 154 atoms): 127 to 686 s each on 16 vCPUs (Intel Xeon).", "r²SCAN+rVV10 single point of a slab in our DFT code, 3 runs (64 to 154 atoms): 143 to 1,483 s each on 16 vCPUs (Intel Xeon)."]}